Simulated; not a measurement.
{"title": "Ordered monolayers of R–COOH (R = 12,12,12-trifluorododecyl) on bare Mo(110)", "method": "Plane-wave PAW DFT in VASP 6.6.1, at 0 K with no vibrations. rev-vdW-DF2 relaxed the structures, and r²SCAN+rVV10, optB88-vdW and BEEF-vdW are single points on those. The three vdW-DFs use VASP's recommended PAW datasets at 500 eV, and r²SCAN+rVV10 harder ones at 600 eV. The single points have real-space projectors, a dipole correction and on a metal a finer mesh of k-points than the relaxations. Smearing is Gaussian, of 0.15 eV on a metal and otherwise 0.03, and energies are extrapolated to none. At each density, rigid molecules with extended chains were packed from random starts, the learned potential PET-MAD-S with D3 relaxed and varied the best of those, and DFT relaxed the lowest few. The free molecule is the lowest of up to four conformers, with its chain extended. A second search on the potential began from the lowest arrangements of the heads and their protons that it had found with ethyl tails.", "known_errors": "This kind of calculation missed our marks against measured monolayers, each of which was compared at its measured density, or else at the one with the lowest energy per molecule. For 33 layers the change of work function was off by 0.5 to 0.6 eV (69 to 87%, by the functional), mostly too negative, which is about as poor as guessing one value. Only 8 of those were measured from a clean face, and there rev-vdW-DF2 was off by 0.4 eV (56%). The tilts of 22 were off by 23° (109%), mostly too large. The thicknesses of 13 were off by 18%, and the densities of 18 by 19%, both mostly too small. The energies are unchecked. A second, harder search of 55 random layers found a packing over 0.1 eV lower for 3 of them, by up to 0.3 eV (16%). It moved their changes of work function, which depend strongly on the packing, by about 0.14 eV (12%) on average, and by up to 1.6 eV. Finer k-points moved 16 layers' energies by at most 0.02 eV (0.3% on average). The layer is a perfect crystal with at most three molecules in its cell, on a flat face. So small a cell can space the heads unevenly, which overstates a layer's crowding. A real layer has disordered chains, domains and pinholes, and may rebuild the face, as thiolates do on Cu, Ag and Au by binding adatoms. The search started from the stated form of the head, with acidic protons free to move, so another form may be lower. No barrier to forming the layer, or to its falling apart, was calculated. The energies leave out the entropy that a gas loses on binding, and any solvent, so they don't by themselves say which density forms. ", "face": {"name": "bare Mo(110)", "made": "The slab was cut from the bulk crystal, with 4 atomic layers. The lowest 2 are held at the bulk's places. It keeps the lattice constants of r²SCAN+rVV10, and was relaxed again in each layer's own cell."}, "molecule": {"formula": "C₁₃H₂₃F₃O₂", "smiles": "OC(=O)CCCCCCCCCCCC(F)(F)F", "R": "12,12,12-trifluorododecyl"}, "equation": "R–COOH → RCOO* + ½ H₂", "notation": "* marks what is on the face, and a negative energy is downhill from the clean face and the gas. A tilt is from the face's normal, and the thickness runs from the clean face's highest atom to each molecule's highest, both other than H, and is averaged over the cell's molecules. The change of work function is that of the vacuum level over the face, against that under the slab.", "layers": [{"molecules_per_nm²": 4.77, "area_per_molecule_Å²": 21.0, "molecules_in_the_cell": 1, "k_points": "9×10", "energy_of_the_equation_per_molecule_eV": {"rev-vdW-DF2": -3.26, "r²SCAN+rVV10": -3.48, "optB88-vdW": -3.74, "BEEF-vdW": -2.43}, "energy_per_area_in_rev-vdW-DF2_eV_per_nm²": -15.5, "change_of_work_function_eV": {"rev-vdW-DF2": 0.53, "r²SCAN+rVV10": 0.51, "optB88-vdW": 0.61, "BEEF-vdW": 0.73}, "work_function_of_the_clean_slab_eV": {"rev-vdW-DF2": 4.83, "r²SCAN+rVV10": 4.76, "optB88-vdW": 4.85, "BEEF-vdW": 4.79}, "tilt_of_each_tail_degrees": [34], "thickness_Å": 15.9, "gauche_bonds_within_the_cell's_tails": 0, "each_molecule's_bonds_to_the_face_Å": ["O–Mo 2.13, O–Mo 2.14, O–Mo 2.17, O–Mo 2.22, C–Mo 2.37, C–Mo 2.53"], "packings_relaxed_with_the_potential": 222, "DFT's_other_packings_above_it_eV_per_molecule": [0.1, 0.11], "notes_on_the_results": {"doubts": ["A carboxylate has bent over, and binds through its carbon too, with two single C–O bonds. Its dipole is unlike the upright form's."]}}, {"molecules_per_nm²": 4.09, "area_per_molecule_Å²": 24.5, "molecules_in_the_cell": 2, "k_points": "5×8", "energy_of_the_equation_per_molecule_eV": {"rev-vdW-DF2": -3.32, "r²SCAN+rVV10": -3.48, "optB88-vdW": -3.79, "BEEF-vdW": -2.54}, "energy_per_area_in_rev-vdW-DF2_eV_per_nm²": -13.6, "change_of_work_function_eV": {"rev-vdW-DF2": 0.38, "r²SCAN+rVV10": 0.33, "optB88-vdW": 0.45, "BEEF-vdW": 0.56}, "work_function_of_the_clean_slab_eV": {"rev-vdW-DF2": 4.84, "r²SCAN+rVV10": 4.77, "optB88-vdW": 4.85, "BEEF-vdW": 4.8}, "tilt_of_each_tail_degrees": [45, 44], "thickness_Å": 14.2, "gauche_bonds_within_the_cell's_tails": 0, "each_molecule's_bonds_to_the_face_Å": ["O–Mo 2.13, O–Mo 2.14, O–Mo 2.19, O–Mo 2.29, C–Mo 2.33, C–Mo 2.52", "O–Mo 2.14, O–Mo 2.16, O–Mo 2.18, O–Mo 2.23, C–Mo 2.35, C–Mo 2.57"], "packings_relaxed_with_the_potential": 238, "DFT's_other_packings_above_it_eV_per_molecule": [0.0, 0.14], "notes_on_the_results": {"doubts": ["A carboxylate has bent over, and binds through its carbon too, with two single C–O bonds. Its dipole is unlike the upright form's."]}}, {"molecules_per_nm²": 3.58, "area_per_molecule_Å²": 28.0, "molecules_in_the_cell": 1, "k_points": "8×8", "energy_of_the_equation_per_molecule_eV": {"rev-vdW-DF2": -3.4, "r²SCAN+rVV10": -3.59, "optB88-vdW": -3.84, "BEEF-vdW": -2.67}, "energy_per_area_in_rev-vdW-DF2_eV_per_nm²": -12.2, "change_of_work_function_eV": {"rev-vdW-DF2": 0.01, "r²SCAN+rVV10": -0.05, "optB88-vdW": 0.07, "BEEF-vdW": 0.18}, "work_function_of_the_clean_slab_eV": {"rev-vdW-DF2": 4.86, "r²SCAN+rVV10": 4.76, "optB88-vdW": 4.85, "BEEF-vdW": 4.79}, "tilt_of_each_tail_degrees": [51], "thickness_Å": 12.9, "gauche_bonds_within_the_cell's_tails": 0, "each_molecule's_bonds_to_the_face_Å": ["O–Mo 2.12, O–Mo 2.18, O–Mo 2.18, O–Mo 2.21, C–Mo 2.31, C–Mo 2.48"], "packings_relaxed_with_the_potential": 234, "DFT's_other_packings_above_it_eV_per_molecule": [0.04, 0.07, 0.08], "notes_on_the_results": {"doubts": ["A carboxylate has bent over, and binds through its carbon too, with two single C–O bonds. Its dipole is unlike the upright form's."]}}], "between_the_densities": {"molecules_per_nm²_with_the_lowest_energy_per_molecule": {"rev-vdW-DF2": 3.58, "r²SCAN+rVV10": 3.58, "optB88-vdW": 3.58, "BEEF-vdW": 3.58}, "one_density_is_within_0.05_eV_of_the_lowest_in_every_method": true, "energy_of_each_added_molecule_eV": {"from 3.58 to 4.09 per nm²": {"rev-vdW-DF2": -2.7, "r²SCAN+rVV10": -2.7, "optB88-vdW": -3.4, "BEEF-vdW": -1.6}, "from 4.09 to 4.77 per nm²": {"rev-vdW-DF2": -2.9, "r²SCAN+rVV10": -3.4, "optB88-vdW": -3.4, "BEEF-vdW": -1.8}}, "note": "An added molecule's energy is a small difference between two layers, which magnifies their errors several times."}, "structure_of_one_layer": {"molecules_per_nm²": 4.09, "cell_Å": [[-9.076, 2.567, 0.0], [-0.908, -5.134, 0.0], [0.0, 0.0, 42.0]], "atoms_Å": ["Mo -6.35 -1.28 1.00 held", "Mo -5.45 0.00 3.22 held", "Mo -4.54 1.30 5.44", "Mo -4.50 -2.55 7.82", "Mo -7.26 1.28 1.00 held", "Mo -7.26 -2.57 3.22 held", "Mo -6.35 -1.30 5.47", "Mo -5.40 -0.01 7.53", "Mo -3.63 -1.28 1.00 held", "Mo -2.72 0.00 3.22 held", "Mo -2.73 -3.84 5.48", "Mo -1.75 -2.58 7.56", "Mo -4.54 1.28 1.00 held", "Mo -4.54 -2.57 3.22 held", "Mo -3.63 -1.31 5.44", "Mo -2.80 0.05 7.60", "Mo -0.91 -1.28 1.00 held", "Mo 0.00 0.00 3.22 held", "Mo -9.08 -1.29 5.45", "Mo -8.14 0.08 7.70", "Mo -2.72 -3.85 1.00 held", "Mo -1.82 -2.57 3.22 held", "Mo -0.89 -1.27 5.46", "Mo -0.03 -0.01 7.68", "Mo -9.08 -1.28 1.00 held", "Mo -8.17 0.00 3.22 held", "Mo -7.28 1.27 5.44", "Mo -7.30 -2.51 7.58", "O -6.17 -2.29 9.37", "C -7.08 -1.27 9.54", "O -6.63 0.01 9.28", "C -7.93 -1.30 10.79", "C -8.55 -2.62 11.19", "C -9.48 -2.43 12.39", "C -10.09 -3.71 12.93", "C -10.99 -3.47 14.14", "C -11.56 -4.75 14.74", "C -12.46 -4.50 15.95", "C -13.01 -5.78 16.57", "C -13.90 -5.51 17.78", "C -14.40 -6.78 18.46", "C -15.16 -6.48 19.75", "C -15.68 -7.70 20.45", "F -14.67 -8.56 20.82", "F -16.52 -8.44 19.64", "F -16.38 -7.40 21.58", "H -7.30 -0.90 11.61", "H -8.74 -0.55 10.64", "H -7.75 -3.36 11.42", "H -9.12 -3.05 10.34", "H -8.92 -1.92 13.20", "H -10.29 -1.73 12.10", "H -10.68 -4.21 12.12", "H -9.29 -4.42 13.20", "H -11.82 -2.80 13.85", "H -10.42 -2.92 14.91", "H -10.72 -5.41 15.04", "H -12.12 -5.31 13.97", "H -13.29 -3.83 15.66", "H -11.88 -3.94 16.72", "H -12.17 -6.43 16.87", "H -13.58 -6.34 15.81", "H -14.76 -4.88 17.48", "H -13.33 -4.91 18.52", "H -13.54 -7.44 18.69", "H -15.05 -7.35 17.76", "H -16.03 -5.83 19.55", "H -14.51 -5.94 20.47", "O -12.02 -0.10 9.35", "C -12.42 -1.40 9.63", "O -11.51 -2.38 9.32", "C -13.13 -1.50 10.96", "C -13.68 -2.86 11.39", "C -14.53 -2.72 12.66", "C -15.07 -4.03 13.23", "C -16.00 -3.83 14.43", "C -16.58 -5.12 15.00", "C -17.50 -4.89 16.20", "C -18.08 -6.17 16.81", "C -18.90 -5.90 18.07", "C -19.50 -7.17 18.70", "C -20.16 -6.86 20.04", "C -20.68 -8.09 20.74", "F -19.70 -9.00 21.01", "F -21.63 -8.75 19.98", "F -21.29 -7.79 21.93", "H -12.41 -1.13 11.72", "H -13.96 -0.77 10.93", "H -12.85 -3.58 11.54", "H -14.30 -3.28 10.58", "H -13.94 -2.20 13.45", "H -15.38 -2.05 12.44", "H -15.62 -4.58 12.44", "H -14.23 -4.69 13.52", "H -16.83 -3.16 14.13", "H -15.45 -3.29 15.23", "H -15.75 -5.80 15.30", "H -17.13 -5.66 14.21", "H -18.34 -4.22 15.90", "H -16.95 -4.34 16.98", "H -17.25 -6.87 17.06", "H -18.70 -6.70 16.06", "H -19.71 -5.18 17.84", "H -18.26 -5.40 18.82", "H -18.71 -7.92 18.84", "H -20.24 -7.61 18.01", "H -21.01 -6.17 19.94", "H -19.44 -6.39 20.73"]}, "run_times": ["rev-vdW-DF2 relaxation of a molecule in VASP, with the learned potential PET-MAD-S choosing the steps, 2 runs (41 atoms): 472 to 849 s each on 32 vCPUs (AMD EPYC).", "single points of a molecule in VASP, in rev-vdW-DF2, optB88-vdW, BEEF-vdW (41 atoms): 527 s on 32 vCPUs (AMD EPYC).", "single points of a molecule in VASP, in r²SCAN+rVV10 (41 atoms): 388 s on 32 vCPUs (Intel Xeon).", "rev-vdW-DF2 relaxation of a molecule in VASP, with the learned potential PET-MAD-S choosing the steps (2 atoms): 160 s on 8 vCPUs (AMD EPYC).", "single points of a molecule in VASP, in rev-vdW-DF2, optB88-vdW, BEEF-vdW (2 atoms): 206 s on 8 vCPUs (AMD EPYC).", "single points of a molecule in VASP, in r²SCAN+rVV10 (2 atoms): 183 s on 8 vCPUs (AMD EPYC).", "search over packings with the learned potential PET-MAD-S and D3, 12 runs (22 to 56 atoms): 124 to 496 s each on 16 vCPUs (AMD EPYC, Intel Xeon).", "rev-vdW-DF2 relaxation in VASP, with the learned potential PET-MAD-S choosing the steps, 10 runs (52 to 108 atoms): 1,081 to 6,375 s each on 32 vCPUs (AMD EPYC, Intel Xeon).", "rev-vdW-DF2 relaxation in VASP, with the learned potential PET-MAD-S choosing the steps, 7 runs (12 to 28 atoms): 832 to 4,329 s each on 16 vCPUs (AMD EPYC, Intel Xeon).", "single points in VASP, in rev-vdW-DF2, optB88-vdW, BEEF-vdW, 4 runs (52 to 108 atoms): 1,906 to 5,053 s each on 32 vCPUs (AMD EPYC).", "single points in VASP, in r²SCAN+rVV10, 6 runs (12 to 108 atoms): 1,374 to 7,698 s each on 32 vCPUs (AMD EPYC, Intel Xeon).", "single points in VASP, in rev-vdW-DF2, with spin, 3 runs (52 to 108 atoms): 1,117 to 2,115 s each on 32 vCPUs (AMD EPYC, Intel Xeon).", "single points in VASP, in rev-vdW-DF2, optB88-vdW, BEEF-vdW, 4 runs (12 to 28 atoms): 2,645 to 5,576 s each on 16 vCPUs (AMD EPYC).", "search over packings with the learned potential PET-MAD-S and D3, 6 runs (48 to 108 atoms): 302 to 1,735 s each on 32 vCPUs (AMD EPYC, Intel Xeon)."]}